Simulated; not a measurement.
{"formula": "Ti2Mn3Si4", "space_group": "Cmce", "property": "plasma frequency and Fermi velocity", "method": {"name": "r²SCAN", "program": "The DFT code and BoltzTraP2 26.3.1", "known_error": "In our tests on 28 metals, its plasma frequencies missed the measured ones by 13% in the median and were mostly too high, most of all in the magnets Fe and FeSn, at 1.7 and 2.6 times the measured."}, "notes": ["BoltzTraP2 interpolated the bands from 1050 irreducible k-points. The sums over the Fermi surface are at 300 K, without spin–orbit coupling. The plasma frequency is Drude's, unscreened. All electrons are taken to have one mean free path λ, which isn't calculated. Correlations that make electrons heavier are left out.", "These are the figures of the magnetic order that is given, and can change much with that order.", "The remaining notes are on the crystal's structure and ground state.", "r²SCAN can give a metal moments that are too large, or that the real one lacks, and can choose the wrong order."], "values": {"plasma_frequency_eV": 2.55, "rms_fermi_velocity_1e5_m_per_s": 2.61, "resistivity_times_mean_free_path_1e-16_ohm_m2": 21.1, "lowest_plasma_frequency_eV": 2.24, "highest_plasma_frequency_eV": 2.8, "resistivity_times_mean_free_path_along_best_axis_1e-16_ohm_m2": 18.5, "resistivity_times_mean_free_path_along_worst_axis_1e-16_ohm_m2": 25.5, "spin_polarisation_of_current_percent": 14}, "structure": {"cell": {"a": 5.045, "b": 14.377, "c": 6.574}, "sites": [["Ti", "8f", 0, 0.0908, 0.3854], ["Mn", "4a", 0, 0, 0], ["Mn", "8e", 0.25, 0.2638, 0.25], ["Si", "8e", 0.25, 0.4336, 0.25], ["Si", "8f", 0, 0.164, 0.0248]], "relaxed_in": "r²SCAN", "starting_structure": "a guess, made by putting other elements into a known structure and scaling its cell"}, "ground_state": {"method": "r²SCAN", "program": "dft", "energy_above_hull_meV_per_atom": 131, "magnetic_order": "ferrimagnetic"}, "notes_on_the_results": {"notes": ["The plasma frequency is 2.80 eV along c, 2.57 along a and 2.24 along b, with a root mean square of 2.55.", "The resistivity times λ is 18.5 × 10⁻¹⁶ Ω m² along c, 20.4 along a and 25.5 along b, with a harmonic mean of 21.1.", "The mean plasma frequency is 1.92 eV for the majority spin and 1.67 eV for the minority spin, which add in squares. In these sums the two spins have 0.24 and 0.24 states per eV and atom, with root-mean-square velocities of 2.78 and 2.43 × 10⁵ m/s. With one relaxation time, the current's spin polarisation is 14%, in favour of the majority spin."]}, "run_times": {"this_property": ["r²SCAN single point with band energies, 9 runs (18 atoms, 420 k-points, spin-polarised): from 57 s (bands at 396 k-points) to 99 s (bands at 320 k-points) on 16 vCPUs (Intel Xeon), summing to 11 min.", "BoltzTraP2, band interpolation and Boltzmann transport, 4 runs (18 atoms, 18 bands): from 4 s (70 irreducible k-points) to 8 s (1,050 irreducible k-points) on 4 vCPUs (AMD EPYC), summing to 22 s.", "Together these used 2.9 vCPU-hours."]}}